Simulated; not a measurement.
{"reaction": "Ir(hfac)(CO)2 + AlH3 → IrH(CO)2 + AlH2(hfac)", "what": "Exchange of ligands in the gas: hfac on Ir changes places with H on the Al of AlH3.", "abbreviations": {"hfac": "hexafluoroacetylacetonate, C5HO2F6"}, "about": "One reaction of two uncharged molecules in the gas. The first is a precursor for atomic layer or chemical vapour deposition, a fragment of one or the product of its earlier exchanges, and the other a co-reactant, etchant, by-product or radical that it may meet. Such reactions run where doses overlap, and are only analogues of those on a surface. The reaction was listed by rule, so the same pair may react faster in another way, and its molecules may never have been made. Each is taken as a monomer, though some, such as BH3 and many of Al's, dimerise. Formulas show which atoms are joined, and no multiple bonds.", "method": {"program": "PySCF 2.15.1, in Gaussian basis sets with density fitting. Elements beyond Kr have scalar-relativistic core potentials, and lighter ones no relativity.", "search": "The learned potential OrbMol-v2 searched each molecule's shapes, conformers and spins. It sought the path from random guesses with the bonds half made, and by drawing the free molecules together, and followed each saddle down on both sides. Isomers of one complex are taken to interconvert freely.", "structures": "The lowest few forms of each molecule and the lowest path's saddles were relaxed in ωB97X-D3(BJ), in def2-TZVP with def2-SVP on C and H. So were that path's intermediates, and the reactants' complex and the deepest one where the potential binds them by over 34 kJ/mol, in one whole spin. That functional also gave the harmonic vibrations (by finite differences), the dipoles, the Mayer bond orders and the Hirshfeld charges, whose free atoms are spherical, spin-restricted Hartree–Fock ones.", "energies": "Single points on those structures in def2-TZVPD, with no counterpoise correction. ωB97M-V is the main method, and each molecule has the spin that is lowest in it. Open shells are unrestricted, and so is a singlet saddle, pair's complex or molecule with a partly filled d shell, where ωB97X-D3(BJ) finds that lower. Those states were tested for stability only in that functional, from which the others start. The d⁰ molecules of Cr, Ru and Os were tested too, unless a doubt says otherwise, but are taken as open shells only where all four functionals prefer that by 8 kJ/mol or more, since exact exchange favours it. Other singlet molecules are restricted and untested. r²SCAN has no exact exchange, and usually puts barriers too low. Spin–orbit coupling is left out, but for the levels of free O, OH and halogen atoms, which are from separate first-order PBE0 runs in our DFT code.", "thermal_terms": "Ideal gases at 1 bar, of rigid rotors with unscaled harmonic vibrations, each in one conformer. The entropy of modes under about 100 cm⁻¹ is damped by Grimme's formula. All the methods share these terms.", "rates": "Transition-state theory from the free reactants over each saddle, with Eckart's tunnelling. That is in series with their meeting, as hard spheres 5 Å across, and with the products' parting, by detailed balance with such a meeting (or for a single product, with its falling apart at kT/h). They're forward rates, in the limit of high pressure, with any complex in a steady state. An error of 10 kJ/mol changes one eightfold at 300 °C. The shared entropies' error can be tenfold too, and isn't in the spread."}, "known_errors": ["Against measurements on small molecules, ωB97M-V missed three of our five marks. Its reaction enthalpies are off by 7 kJ/mol on average (8%) in 27 cases with no transition metal, which passed, and by 20 (24%) in 14 with one, which missed. Its 16 rates of abstraction are off threefold on average, which passed. Its 12 other rates are off twentyfold, and their changes between like cases by 106%, which missed. The worst are its only two of transition metals: Ti(NMe2)4 with NH3 is ten million times too slow, for no known reason, and Fe(CO)4 with H2, which changes spin, 20,000 times too fast. Its 20 activation energies are off by 7 kJ/mol (42%), which missed. In that order CCSD(T), which lacks that Ti case, is off by 6%, 16%, elevenfold, eightfold and 21%. Four more cases have no calculated rate. Nearly all the rates are of silanes and germanes, and none is of Mo, W, Ru, Rh or Ir, nor of an exchange between centres, a silylation, an addition to an oxo or a transfer of O.", "In 47 random cases with a rate, most of them small, a separate search from other random starts gave one over ten times higher in 1 (2%), by 300,000 times, and over ten times lower in 2.", "DFT refines only the potential's lowest saddle for a stage, unless that fails. "], "molecules": {"Ir(hfac)(CO)2": {"spin": "singlet", "reacting_bonds": ["Ir–O 2.05 Å, order 0.44; summed over that group's 2 donor atoms, 0.88"], "charges_e": ["Ir +0.10"], "dipole_D": 0.32, "symmetry_number": 2}, "AlH3": {"spin": "singlet", "reacting_bonds": ["Al–H 1.59 Å, order 0.95"], "charges_e": ["Al +0.49"], "dipole_D": 0.0, "symmetry_number": 6}, "IrH(CO)2": {"spin": "singlet", "reacting_bonds": ["Ir–H 1.54 Å, order 0.97"], "charges_e": ["Ir -0.01"], "dipole_D": 1.49, "symmetry_number": 1}, "AlH2(hfac)": {"spin": "singlet", "reacting_bonds": ["Al–O 1.87 Å, order 0.64; summed over that group's 2 donor atoms, 1.28"], "charges_e": ["Al +0.45"], "dipole_D": 2.13, "symmetry_number": 2}}, "reaction_enthalpy_at_298_K_kJ_mol": {"ωB97M-V": -56.3, "PW6B95-D3(BJ)": -62.7, "PBE0-D3(BJ)": -58.1, "r²SCAN-D4": -57.4, "range": "6.4 kJ/mol, 11% of their mean size", "signs": "agree"}, "of_which_zero_point_kJ_mol": 6.3, "reaction_entropy_at_298_K_J_mol_K": 40.2, "ωB97M-V_reaction_free_energy_at_1_bar_kJ_mol": {"100 °C": -71.8, "200 °C": -76.5, "300 °C": -81.3, "400 °C": -86.3}, "paths": [{"whole_spin": "singlet", "tries": 216, "path": "The lowest found. A lower one may exist.", "stages": [{"imaginary_mode_cm-1": "121i", "enthalpy_over_the_free_reactants_at_298_K_kJ_mol": {"ωB97M-V": -26.8, "PW6B95-D3(BJ)": -27.7, "PBE0-D3(BJ)": -26.3, "r²SCAN-D4": -27.7, "range": "1.4 kJ/mol, 5% of their mean size", "signs": "agree"}, "of_which_zero_point_kJ_mol": 6.0, "entropy_at_298_K_J_mol_K": -146.1, "parting": ["Ir–O 2.05 Å, order 0.39; summed over that group's 2 donor atoms, 0.81", "Al–H 1.60 Å, order 0.92"], "forming": ["Ir–H 2.87 Å, order 0.03", "Al–O 2.51 Å, order 0.11"], "other_bonds_between_the_two": ["Ir–Al 2.93 Å, order 0.22"], "charge_on_the_first_reactants_atoms_e": 0.21, "structure_Å": "Ir 0.00 0.00 0.00; C 0.27 0.16 -1.83; O 0.46 0.25 -2.95; C -0.58 1.76 0.06; O -0.95 2.84 0.11; O 0.48 -2.00 -0.06; C 0.58 -2.78 0.92; C 0.34 -2.50 2.28; H 0.45 -3.30 3.01; C -0.02 -1.24 2.73; O -0.15 -0.17 2.04; C -0.36 -1.07 4.23; F -1.63 -1.49 4.42; F -0.28 0.20 4.61; F 0.44 -1.81 5.00; C 1.01 -4.21 0.51; F 0.12 -4.71 -0.36; F 1.07 -5.04 1.57; F 2.21 -4.17 -0.07; Al 2.17 0.77 1.81; H 1.91 2.31 1.55; H 2.31 0.25 3.31; H 2.78 -0.20 0.70"}, {"saddle_between": "an intermediate with both the old and the new bonds and the products' complex, by descents on the potential, whose saddle is like this one", "imaginary_mode_cm-1": "68i", "enthalpy_over_the_free_reactants_at_298_K_kJ_mol": {"ωB97M-V": -114.6, "PW6B95-D3(BJ)": -119.3, "PBE0-D3(BJ)": -115.3, "r²SCAN-D4": -116.0, "range": "4.7 kJ/mol, 4% of their mean size", "signs": "agree"}, "of_which_zero_point_kJ_mol": 11.2, "entropy_at_298_K_J_mol_K": -154.2, "parting": ["Ir–O 2.09 Å, order 0.25", "Al–H 1.83 Å, order 0.36"], "forming": ["Ir–H 1.69 Å, order 0.55", "Al–O 1.88 Å, order 0.61; summed over that group's 2 donor atoms, 0.77"], "other_bonds_between_the_two": ["Ir–Al 2.83 Å, order 0.26"], "charge_on_the_first_reactants_atoms_e": 0.05, "structure_Å": "Ir 0.00 0.00 0.00; C 0.24 1.82 -0.53; O 0.36 2.91 -0.85; C -1.82 0.19 0.02; O -2.96 0.28 0.05; O 2.52 -3.21 0.15; C 3.62 -2.80 0.60; C 3.99 -1.48 0.88; H 4.96 -1.27 1.32; C 3.09 -0.45 0.62; O 1.99 -0.63 0.02; C 3.41 1.00 1.05; F 2.52 1.40 1.98; F 4.64 1.11 1.56; F 3.30 1.81 -0.01; C 4.62 -3.95 0.89; F 5.80 -3.48 1.35; F 4.85 -4.64 -0.22; F 4.12 -4.77 1.82; Al 0.84 -2.66 -0.46; H 0.93 -2.24 -1.99; H -0.01 -3.89 0.06; H -0.22 -1.58 0.57"}], "lowest_complexes_found": [{"what": "the products' complex", "enthalpy_over_the_free_reactants_at_298_K_kJ_mol": {"ωB97M-V": -287.7, "PW6B95-D3(BJ)": -279.4, "PBE0-D3(BJ)": -284.3, "r²SCAN-D4": -283.6, "range": "8.3 kJ/mol, 3% of their mean size", "signs": "agree"}, "entropy_at_298_K_J_mol_K": -149.4, "parting": ["Ir–O 3.36 Å, order 0.00", "Al–H 2.11 Å, order 0.24"], "forming": ["Ir–H 1.66 Å, order 0.65", "Al–O 1.87 Å, order 0.66; summed over that group's 2 donor atoms, 1.32"], "other_bonds_between_the_two": ["Ir–Al 2.37 Å, order 0.92", "Ir–H 1.66 Å, order 0.65"], "charge_on_the_first_reactants_atoms_e": -0.11}]}], "rates": {"°C": [100, 200, 300, 400], "log10_rate_constant_cm3_per_molecule_and_s": {"ωB97M-V": [-10.4, -11.0, -11.4, -11.6], "PW6B95-D3(BJ)": [-10.3, -10.9, -11.3, -11.6], "PBE0-D3(BJ)": [-10.5, -11.1, -11.4, -11.7], "r²SCAN-D4": [-10.3, -10.9, -11.3, -11.6], "range": [0.2, 0.2, 0.1, 0.1]}, "ωB97M-V_log10_chance_per_collision": [-1.0, -1.7, -2.1, -2.4], "ωB97M-V_limited_at_300_°C_by": "a saddle", "ωB97M-V_tunnelling_factor_at_the_highest_saddle": [1.0, 1.0, 1.0, 1.0]}, "doubts": ["Some of these results are doubtful; see the notes after them."], "notes_on_the_results": {"doubts": ["Its highest saddle lies below the free reactants in electronic energy, where transition-state theory overstates the rate. No barrier was sought on the way into the complex before it.", "At 100 °C and 1 bar a complex's free energy in ωB97M-V is 159 kJ/mol under both the free reactants' and the products'. So once collisions have cooled it the pair can be held there, and the products may come far more slowly than this rate, which counts only free reactants."]}, "run_times": ["search over shapes, conformers and spins, with the learned potential OrbMol-v2, 4 runs (4 to 19 atoms): 13 to 81 s each on 4 vCPUs (AMD EPYC, Intel Xeon).", "ωB97X-D3(BJ) relaxations and vibrations, and single points in four functionals, in PySCF (19 atoms): 2,594 s on 32 vCPUs (AMD EPYC).", "ωB97X-D3(BJ) relaxations and vibrations, and single points in four functionals, in PySCF (4 atoms): 15 s on 4 vCPUs (AMD EPYC).", "ωB97X-D3(BJ) relaxations and vibrations, and single points in four functionals, in PySCF, 2 runs (6 to 17 atoms): 769 to 1,351 s each on 16 vCPUs (AMD EPYC).", "search for a reaction's path, with the learned potential OrbMol-v2, 3 runs (23 atoms): 628 to 1,006 s each on 16 vCPUs (AMD EPYC, Intel Xeon).", "ωB97X-D3(BJ) saddle search and vibrations, and single points in four functionals, in PySCF, 2 runs (23 atoms): 3,462 to 3,686 s each on 32 vCPUs (AMD EPYC).", "ωB97X-D3(BJ) relaxation of a complex, its vibrations, and single points in four functionals, in PySCF, 3 runs (23 atoms): 5,167 to 6,482 s each on 32 vCPUs (AMD EPYC)."]}